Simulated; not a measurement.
{"property": "energy of slip along a plane", "host": "Al", "host_structure": "fcc", "slip": "slip by 1/6[1 1 -2] on (1 1 1)", "condition": "−3% of normal strain", "series": ["The slip by 1/6[1 1 -2] on (1 1 1) in fcc Al, by normal strain"], "definition": "It's the generalised stacking-fault energy: the excess over the perfect crystal, for each unit of area, as the crystal above a plane slips on that below. Its highest value is the unstable fault energy, and isn't a dislocation's Peierls barrier. On the straight path the atoms and the cell relax only along the normal. No atom relaxes along the vector, and the plane keeps its smallest cell, so a lower route may exist. The strain lies along the normal, with the plane's lattice held. Every functional's energy is at r²SCAN's constant normal stress, and counts the work done against that, which is most of the strain's effect, so their agreement on it says little.", "method": "r²SCAN, with plane waves and PAW, in a leaning periodic cell of 10 atoms with no vacuum, and one slip plane in its 22 Å. The learned potential PET-MAD mapped 77 shifts, up to 0.6 Å to either side of the straight path, in the unstrained neutral crystal. It found no route over 4% lower, and r²SCAN's top fell by under 2% when it was shaken and freed sideways. The plane waves faded out smoothly about a cutoff of 300 eV, with Gaussian smearing of 0.2 eV, and energies are taken to zero width. It was relaxed on 23×23×3 (generalised) k-points, and its energy is on 43×43×6 (generalised). The DFT code's search for lower electronic states ran on each final structure, and included magnetic ones. PBEsol, RPBE and LDA repeated the highest points and the end as single points on r²SCAN's structures, at 300, 300 and 300 eV. The structures were scaled by 1.005 for PBEsol, 1.018 for RPBE and 0.997 for LDA, which brings the pure host to that functional's own volume. There is no spin–orbit coupling, and no vibration or temperature. Neighbours are listed out to 3.45 Å, or to 1.22 times the nearest one's distance if that is more.", "known_errors": "The energy of slip hasn't been checked against measurements. Cells half as long again moved six curves' tops by 0.3% on average. A search on a wider grid, with about four times the points, found no lower unbroken path for any of 20 curves drawn at random. The effect of strain or of carriers hasn't been checked against measurements.", "geometry_r2SCAN": {"vector_in_the_printed_cells_ang": [1.412, 0.816, 0.0], "its_length_ang": 1.631, "gap_between_the_atomic_planes_ang": 2.237}, "straight_path": {"highest_energy_mJ_per_m2": {"r2SCAN": 266, "PBEsol": 220, "RPBE": 206, "LDA": 224}, "agreement": "The methods agree on the sign. They span 60, or 26% of their mean size.", "its_share_of_the_vector": 0.6, "steepest_slope_r2SCAN_GPa": 4.24, "curve_r2SCAN": {"share_of_the_vector": [0.1, 0.2, 0.3, 0.4, 0.5, 0.6, 0.7, 0.8, 0.9, 1.0], "energy_mJ_per_m2": [26.3, 85.1, 153, 212, 252, 266, 256, 228, 196, 180], "restoring_stress_GPa": [2.82, 4.11, 4.03, 3.06, 1.65, 0.11, -1.22, -1.96, -1.64, 0.0], "expansion_along_the_normal_ang": [-0.01, 0.02, 0.05, 0.07, 0.08, 0.08, 0.08, 0.06, 0.05, 0.04], "shortest_distance_across_the_plane_ang": ["Al–Al 2.73", "Al–Al 2.71", "Al–Al 2.71", "Al–Al 2.71", "Al–Al 2.71", "Al–Al 2.72", "Al–Al 2.72", "Al–Al 2.73", "Al–Al 2.75", "Al–Al 2.79"]}, "at_the_highest_point_r2SCAN": {"on_the_coarser_mesh_mJ_per_m2": 262, "nearest_inequivalent_atoms": [{"element": "Al", "height_ang": -3.4, "neighbours_ang": "3 Al at 2.767, 3 Al at 2.773, 6 Al at 2.825", "bader_charge_e": 0.04}, {"element": "Al", "height_ang": -1.16, "neighbours_ang": "2 Al at 2.715, 3 Al at 2.773, 6 Al at 2.825, 1 Al at 3.250", "bader_charge_e": -0.02}], "cell_ang": [[2.825, 0.0, 0.0], [1.412, 2.446, 0.0], [-0.565, 1.305, 22.457]], "atoms_ang": ["Al 1.412 0.815 1.078", "Al 2.825 1.631 3.315", "Al 1.412 2.446 5.552", "Al 1.412 0.815 7.788", "Al 2.825 1.631 10.030", "Al 2.260 2.936 12.343", "Al 2.260 1.305 14.586", "Al 0.847 2.120 16.821", "Al 2.260 2.936 19.058", "Al 2.260 1.305 21.295"]}}, "energy_at_the_straight_path's_end_mJ_per_m2": {"r2SCAN": 180, "PBEsol": 154, "RPBE": 146, "LDA": 161}, "perfect_crystal_r2SCAN": {"space_group": "Fm-3m (225)", "unstrained_cell_to_which_the_indices_refer": {"a_ang": 3.995, "b_ang": 3.995, "c_ang": 3.995, "alpha": 90.0, "beta": 90.0, "gamma": 90.0}, "bulk_modulus_at_fixed_shape_and_sites_GPa": 92, "stress_xx_yy_zz_GPa_tension_positive": [-2.0, -2.0, -5.3], "atoms": [{"element": "Al", "neighbours_ang": "6 Al at 2.769, 6 Al at 2.825", "bader_charge_e": 0.0}]}, "run_times": ["r²SCAN relaxation of the perfect crystal, in the DFT code (1 atoms): 9 s on 8 vCPUs (AMD EPYC).", "a search of paths of slip on the learned potential PET-MAD (6 atoms): 17 s on 16 vCPUs (Intel Xeon).", "r²SCAN single points of the perfect crystal, in the DFT code (10 atoms): 63 s on 8 vCPUs (AMD EPYC).", "r²SCAN relaxations and single points along a slip, in the DFT code, 2 runs (10 atoms): 132 to 548 s each on 16 vCPUs (AMD EPYC).", "PBEsol search for the perfect crystal's volume, in the DFT code (1 atoms): 4 s on 8 vCPUs (AMD EPYC).", "PBEsol single points on r²SCAN's structures, in the DFT code (10 atoms): 57 s on 16 vCPUs (AMD EPYC).", "RPBE search for the perfect crystal's volume, in the DFT code (1 atoms): 5 s on 8 vCPUs (AMD EPYC).", "RPBE single points on r²SCAN's structures, in the DFT code (10 atoms): 58 s on 16 vCPUs (AMD EPYC).", "LDA search for the perfect crystal's volume, in the DFT code (1 atoms): 4 s on 8 vCPUs (AMD EPYC).", "LDA single points on r²SCAN's structures, in the DFT code (10 atoms): 54 s on 16 vCPUs (AMD EPYC)."]}